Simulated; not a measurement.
{"series": "Ordered monolayers: R = dodecyl; bare RuO₂(110); 5.10 molecules per nm²", "what_changes": "the head", "about": "These values are gathered from the members' own records, and the series may have further members that aren't given here. A pair of members is compared in the methods that have both. The methods disagree on it if two put it in opposite orders, each by more than any stated margin, and it's otherwise too close to tell if one is within that margin. Signs are counted likewise. A percentage is null where the mean size is within the margin. Agreement between methods doesn't show that they're right.", "quantities": [{"quantity": "the energy of the equation, per molecule, in eV", "methods_and_checks": ["Plane-wave PAW DFT in VASP 6.6.1, at 0 K with no vibrations. rev-vdW-DF2 relaxed the structures, and r²SCAN+rVV10, optB88-vdW and BEEF-vdW are single points on those. These calculations missed our marks against measured monolayers, as their changes of work function are off by 69 to 87%, mostly too negative, and their energies are unchecked. A second, harder search of 55 random layers found a packing over 0.1 eV lower for 3 of them, by up to 0.3 eV (16%). It moved their changes of work function, which depend strongly on the packing, by about 0.14 eV (12%) on average, and by up to 1.6 eV."], "members": [{"member": "R–COOH → RCOO* + H*", "note": "Not every molecule has a bond to the face, going by distances. Protons moved as it relaxed. In each cell the molecules have given 1 to the face, where by the equation they give 2. The values are of the relaxed structure. A run with spin in rev-vdW-DF2, on the relaxations' k-points, kept 1.0 μB a cell, which the values leave out.", "rev-vdW-DF2": -2.74, "r²SCAN+rVV10": -2.84, "optB88-vdW": -3.26, "BEEF-vdW": -2.23}, {"member": "R–NH₂ → RNH₂*", "note": "Not every molecule has a bond to the face, going by distances. A run with spin in rev-vdW-DF2, on the relaxations' k-points, kept 1.2 μB a cell, which the values leave out.", "rev-vdW-DF2": -2.28, "r²SCAN+rVV10": -2.32, "optB88-vdW": -2.75, "BEEF-vdW": -1.83}, {"member": "R–OH → RO* + H*", "note": "Protons moved as it relaxed. In each cell the molecules have given 1 to the face, where by the equation they give 2. The values are of the relaxed structure. A run with spin in rev-vdW-DF2, on the relaxations' k-points, kept 1.2 μB a cell, which the values leave out.", "rev-vdW-DF2": -2.34, "r²SCAN+rVV10": -2.46, "optB88-vdW": -2.78, "BEEF-vdW": -1.82}, {"member": "R–PO(OH)₂ → RPO₃H* + H*", "note": "Not every molecule has a bond to the face, going by distances. Protons moved as it relaxed. In each cell the molecules have given 1 to the face, where by the equation they give 2. The values are of the relaxed structure. A run with spin in rev-vdW-DF2, on the relaxations' k-points, kept 1.0 μB a cell, which the values leave out.", "rev-vdW-DF2": -3.32, "r²SCAN+rVV10": -3.53, "optB88-vdW": -3.88, "BEEF-vdW": -2.57}, {"member": "R–SH → RS* + H*", "note": "Another packing fell 0.08 eV a molecule lower in rev-vdW-DF2, as a new S–S bond formed, so this layer may not last. A run with spin in rev-vdW-DF2, on the relaxations' k-points, kept 1.1 μB a cell, which the values leave out.", "rev-vdW-DF2": -2.7, "r²SCAN+rVV10": -2.86, "optB88-vdW": -3.12, "BEEF-vdW": -2.17}, {"member": "R–SO₃H → RSO₃* + H*", "note": "Not every molecule has a bond to the face, going by distances. Protons moved as it relaxed. In each cell the molecules have given 1 to the face, where by the equation they give 2. The values are of the relaxed structure. A run with spin in rev-vdW-DF2, on the relaxations' k-points, kept 1.0 μB a cell, which the values leave out.", "rev-vdW-DF2": -2.88, "r²SCAN+rVV10": -3.09, "optB88-vdW": -3.44, "BEEF-vdW": -2.27}], "agreement": {"margin": 0.1, "all methods": {"on_each_member's_sign": {"agree": 6, "disagree": 0}, "on_each_pair's_order": {"agree": 11, "disagree": 0, "too_close_to_tell": 4}}, "r²SCAN+rVV10 against rev-vdW-DF2": {"on_each_member's_sign": {"agree": 6, "disagree": 0}, "on_each_pair's_order": {"agree": 13, "disagree": 0, "too_close_to_tell": 2}, "mean_difference": -0.14, "mean_absolute_difference_as_percent_of_the_mean_size": 5.2, "mean_absolute_difference_in_changes_between_members_as_percent_of_their_mean_size": 17.8}, "optB88-vdW against rev-vdW-DF2": {"on_each_member's_sign": {"agree": 6, "disagree": 0}, "on_each_pair's_order": {"agree": 13, "disagree": 0, "too_close_to_tell": 2}, "mean_difference": -0.495, "mean_absolute_difference_as_percent_of_the_mean_size": 18.3, "mean_absolute_difference_in_changes_between_members_as_percent_of_their_mean_size": 16.2}, "BEEF-vdW against rev-vdW-DF2": {"on_each_member's_sign": {"agree": 6, "disagree": 0}, "on_each_pair's_order": {"agree": 11, "disagree": 0, "too_close_to_tell": 4}, "mean_difference": 0.562, "mean_absolute_difference_as_percent_of_the_mean_size": 20.7, "mean_absolute_difference_in_changes_between_members_as_percent_of_their_mean_size": 26.4}}}, {"quantity": "the change of work function, in eV", "methods_and_checks": ["Plane-wave PAW DFT in VASP 6.6.1, at 0 K with no vibrations. rev-vdW-DF2 relaxed the structures, and r²SCAN+rVV10, optB88-vdW and BEEF-vdW are single points on those. These calculations missed our marks against measured monolayers, as their changes of work function are off by 69 to 87%, mostly too negative, and their energies are unchecked. A second, harder search of 55 random layers found a packing over 0.1 eV lower for 3 of them, by up to 0.3 eV (16%). It moved their changes of work function, which depend strongly on the packing, by about 0.14 eV (12%) on average, and by up to 1.6 eV."], "members": [{"member": "R–COOH → RCOO* + H*", "note": "Not every molecule has a bond to the face, going by distances. Protons moved as it relaxed. In each cell the molecules have given 1 to the face, where by the equation they give 2. The values are of the relaxed structure. A run with spin in rev-vdW-DF2, on the relaxations' k-points, kept 1.0 μB a cell, which the values leave out.", "rev-vdW-DF2": -1.32, "r²SCAN+rVV10": -1.21, "optB88-vdW": -1.29, "BEEF-vdW": -1.2}, {"member": "R–NH₂ → RNH₂*", "note": "Not every molecule has a bond to the face, going by distances. A run with spin in rev-vdW-DF2, on the relaxations' k-points, kept 1.2 μB a cell, which the values leave out.", "rev-vdW-DF2": -1.49, "r²SCAN+rVV10": -1.42, "optB88-vdW": -1.47, "BEEF-vdW": -1.43}, {"member": "R–OH → RO* + H*", "note": "Protons moved as it relaxed. In each cell the molecules have given 1 to the face, where by the equation they give 2. The values are of the relaxed structure. A run with spin in rev-vdW-DF2, on the relaxations' k-points, kept 1.2 μB a cell, which the values leave out.", "rev-vdW-DF2": -1.45, "r²SCAN+rVV10": -1.33, "optB88-vdW": -1.42, "BEEF-vdW": -1.33}, {"member": "R–PO(OH)₂ → RPO₃H* + H*", "note": "Not every molecule has a bond to the face, going by distances. Protons moved as it relaxed. In each cell the molecules have given 1 to the face, where by the equation they give 2. The values are of the relaxed structure. A run with spin in rev-vdW-DF2, on the relaxations' k-points, kept 1.0 μB a cell, which the values leave out.", "rev-vdW-DF2": -0.71, "r²SCAN+rVV10": -0.57, "optB88-vdW": -0.68, "BEEF-vdW": -0.61}, {"member": "R–SH → RS* + H*", "note": "Another packing fell 0.08 eV a molecule lower in rev-vdW-DF2, as a new S–S bond formed, so this layer may not last. A run with spin in rev-vdW-DF2, on the relaxations' k-points, kept 1.1 μB a cell, which the values leave out.", "rev-vdW-DF2": -2.15, "r²SCAN+rVV10": -2.14, "optB88-vdW": -2.13, "BEEF-vdW": -2.07}, {"member": "R–SO₃H → RSO₃* + H*", "note": "Not every molecule has a bond to the face, going by distances. Protons moved as it relaxed. In each cell the molecules have given 1 to the face, where by the equation they give 2. The values are of the relaxed structure. A run with spin in rev-vdW-DF2, on the relaxations' k-points, kept 1.0 μB a cell, which the values leave out.", "rev-vdW-DF2": -1.02, "r²SCAN+rVV10": -0.88, "optB88-vdW": -1.0, "BEEF-vdW": -0.9}], "agreement": {"margin": 0.3, "all methods": {"on_each_member's_sign": {"agree": 6, "disagree": 0}, "on_each_pair's_order": {"agree": 10, "disagree": 0, "too_close_to_tell": 5}}, "r²SCAN+rVV10 against rev-vdW-DF2": {"on_each_member's_sign": {"agree": 6, "disagree": 0}, "on_each_pair's_order": {"agree": 11, "disagree": 0, "too_close_to_tell": 4}, "mean_difference": 0.0983, "mean_absolute_difference_as_percent_of_the_mean_size": 7.2, "mean_absolute_difference_in_changes_between_members_as_percent_of_their_mean_size": 10.0}, "optB88-vdW against rev-vdW-DF2": {"on_each_member's_sign": {"agree": 6, "disagree": 0}, "on_each_pair's_order": {"agree": 11, "disagree": 0, "too_close_to_tell": 4}, "mean_difference": 0.025, "mean_absolute_difference_as_percent_of_the_mean_size": 1.8, "mean_absolute_difference_in_changes_between_members_as_percent_of_their_mean_size": 1.0}, "BEEF-vdW against rev-vdW-DF2": {"on_each_member's_sign": {"agree": 6, "disagree": 0}, "on_each_pair's_order": {"agree": 10, "disagree": 0, "too_close_to_tell": 5}, "mean_difference": 0.1, "mean_absolute_difference_as_percent_of_the_mean_size": 7.4, "mean_absolute_difference_in_changes_between_members_as_percent_of_their_mean_size": 5.0}}}]}